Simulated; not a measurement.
{"interface": "coincidence interface of tetragonal WSi2(110) with N-terminated TiN(111)", "series": ["Clean interfaces of tetragonal WSi2(110) with liners and caps", "Clean interfaces of conductors with N-terminated TiN(111)"], "method": "Plane-wave PAW r²SCAN in our DFT code, at 0 K, with a smooth cutoff centred on 510 eV. The cell is a superlattice of 141 atoms and 71 Å², with no vacuum. The wire, WSi2, has its own lattice, and its partner is strained to fit. The atoms and the period were relaxed with 3×3 k-points in the plane and 0.25 eV of Gaussian smearing. The works are from single points with 5×5 k-points and 0.2 eV, extrapolated to no smearing, each with a search for lower electronic states, magnetic ones included. The superlattice's k-points are staggered along z on purpose, for which our DFT code can warn of an asymmetric mesh. A parted cell has 13 Å of vacuum and a dipole correction, and was shaken and relaxed, with the atoms at the superlattice's second interface held. No reconstruction of a bare face was searched for. r²SCAN+rVV10, PBEsol and RPBE are single points on those structures, scaled to their own volumes of WSi2.", "search": "The learned potentials PET-MAD-XS and PET-MAD proposed forms of a slab, in three independent searches. They made 84 relaxations and 176 short anneals, over translations of one crystal and over the number of WSi2 formula units at the interface. DFT's low forms then had 8 anneals of 20 ps on another learned potential. The orientation and the partner's termination were chosen, and not searched. The interface was kept sharp, so mixing and reaction weren't tried. The wire's termination was chosen too, and it kept its formula, though a real interface may be richer in one of its elements. r²SCAN relaxed 11 of the forms. The lowest (on the finer mesh, where several were close), or a more symmetric one within 0.03 eV of it, was closed into the superlattice, whose second interface is as cut. That was relaxed again when shaken. Nothing there was over 0.05 eV lower.", "known_errors": "On the same structures of nine interfaces with small repeats and no magnetic metal, two of them with compound wires, VASP's r²SCAN (with rVV10 for one), on other k-points, gave works of separation within 0.05 J/m², and within 1.4%, of our DFT code's. In 12 interfaces with elemental wires that were drawn at random, and in five on SiO2, further anneals of twice the length, from another seed, found no form over 0.05 eV lower. No conductor's thickness was tested. A real liner is often amorphous, off its formula, oxidised or mixed with the wire, and a small cell has no widely spaced misfit dislocations.", "lab_check": "This sort missed its lab check, of works of adhesion. Differences between pairs were off by 1.35 J/m², or 143% of their measured size. Ours was the weakest of the one to three interfaces that we calculated for a pair. Those are at 0 K, and their bare faces can be far more reactive than real ones, while most measurements were made hot.", "doubts": ["Some of these results are doubtful; see the notes after them."], "works": {"about": "The work of adhesion parts the two materials, and leaves a perfect face of WSi2, for which any atoms come from or go to its bulk. Where the interface had moved the partner's atoms far, its face was also relaxed as cut, and the lower one counts. The work of separation leaves each face with the atoms that it had at the interface, in the nearest minimum, which needn't be their lowest. The last work parts the wire itself, and leaves its 18 nearest atoms in the cell on the partner, in the nearest minimum. The cut just behind its first, partial layer wasn't tried, and may be weaker.", "work_of_adhesion_J_m2": {"r²SCAN": 2.51, "r²SCAN+rVV10": 3.05, "PBEsol": 3.02, "RPBE": 1.96}, "work_of_separation_J_m2": {"r²SCAN": 3.21, "r²SCAN+rVV10": 3.78, "PBEsol": 3.79, "RPBE": 2.57}, "work_of_parting_within_the_wire_J_m2": {"r²SCAN": 4.5, "r²SCAN+rVV10": 5.06, "PBEsol": 4.84, "RPBE": 3.96}, "weaker_cut_by_the_works_of_separation_and_of_parting": {"between the materials": ["r²SCAN", "r²SCAN+rVV10", "PBEsol", "RPBE"]}}, "r²SCAN": {"surface_cells_of_wire_and_partner": [4, 9], "angle_between_their_shortest_lattice_vectors_deg": 0.2, "wire_strain_percent": 0, "partner_principal_strains_percent": [1.2, 0.4], "wire_thickness_A": 14.3, "partner_thickness_A": 9.5, "wire_atoms_in_a_full_layer": 12, "wire_atoms_added_at_the_interface": 6, "wires_outer_layers": [{"atoms": 6, "spacing_from_the_partners_first_layer_A": 1.13}, {"atoms": 12, "spacing_from_the_partners_first_layer_A": 3.4}], "pairs_across_the_interface": {"Si-N": {"shortest_A": 1.7, "within_2.18_A": {"pairs_per_nm2": 12.7, "mean_A": 1.81}}, "Si-Ti": {"shortest_A": 2.63, "within_3.25_A": {"pairs_per_nm2": 14.1, "mean_A": 2.88}}, "W-N": {"shortest_A": 2.03, "within_2.8_A": {"pairs_per_nm2": 8.5, "mean_A": 2.15}}, "W-Ti": {"shortest_A": 2.76, "within_3.86_A": {"pairs_per_nm2": 8.5, "mean_A": 2.94}}}, "layers": {"the wire's first layer": {"Si": {"atoms": 4, "bader_charge_e": 1.64, "range_of_heights_A": 0.48}, "W": {"atoms": 2, "bader_charge_e": 1.04, "range_of_heights_A": 0.13}}, "the wire's second layer": {"Si": {"atoms": 8, "bader_charge_e": -0.06, "range_of_heights_A": 0.14}, "W": {"atoms": 4, "bader_charge_e": 0.06, "range_of_heights_A": 0.25}}, "the partner's first layer": {"N": {"atoms": 9, "bader_charge_e": -1.9, "range_of_heights_A": 0.34}}, "the wire's middle": {"Si": {"atoms": 8, "bader_charge_e": -0.05}, "W": {"atoms": 4, "bader_charge_e": 0.11}}, "the partner's middle": {"N": {"atoms": 18, "bader_charge_e": -1.82}, "Ti": {"atoms": 9, "bader_charge_e": 1.83}}}, "work_functions_of_the_bare_faces_eV": {"wire": 4.23, "partner, as strained": 6.73}, "sum_of_the_sizes_of_the_atoms_moments_muB": {"joined": 0.0, "parted between the materials": 0.0, "parted within the wire": 0.9}, "with_more_or_fewer_of_the_wires_atoms": {"about": "These are on the relaxations' mesh, with atoms taken from or given to bulk WSi2. The search's slabs have only about 8 Å of the wire, with a free face, and could slide and rebuild.", "lowest_slab_found_by_atoms_added_eV": {"-9": 2.79, "-6": 0.07, "-3": 1.76, "0": 1.85, "+6": 0.0}}}, "structure": {"about": "The superlattice's repeat, relaxed in r²SCAN, in Å. The interface is at z = 11.90, with the wire below it, and x is the wire's [-111].", "cell": [[9.029, 0.0, 0.0], [4.46, 7.851, 0.0], [0.211, 0.855, 23.809]], "atoms": ["Si 8.381 4.163 0.612", "Si 6.186 2.884 0.675", "W 6.144 5.477 0.731", "W 8.420 1.567 0.731", "Si 8.404 6.772 0.745", "Si 10.661 2.892 0.748", "Si 6.175 0.266 0.753", "Si 3.904 4.170 0.758", "Si 3.890 6.804 0.793", "W 3.930 1.571 0.804", "W 10.643 5.481 0.809", "Si 1.649 0.244 0.820", "Si 5.036 4.838 2.997", "Si 7.319 0.922 2.999", "Si 7.259 6.127 3.003", "W 7.286 3.526 3.007", "Si 9.535 2.216 3.010", "Si 9.533 4.832 3.022", "Si 11.761 6.129 3.027", "W 9.514 7.455 3.031", "W 2.771 3.519 3.032", "Si 2.806 0.918 3.032", "W 5.000 7.449 3.034", "Si 5.039 2.218 3.035", "Si 8.406 6.803 5.277", "W 6.145 5.485 5.278", "Si 6.174 2.878 5.284", "W 8.427 1.567 5.285", "Si 6.173 0.249 5.285", "Si 3.881 4.171 5.290", "Si 8.402 4.171 5.293", "Si 1.660 0.254 5.294", "W 10.659 5.481 5.295", "Si 3.879 6.799 5.296", "W 3.915 1.570 5.299", "Si 1.653 2.875 5.300", "Si 7.283 6.160 7.506", "Si 5.014 4.833 7.532", "W 4.988 7.470 7.534", "W 9.515 7.443 7.544", "Si 7.301 0.907 7.560", "W 7.298 3.511 7.563", "Si 9.553 2.218 7.577", "Si 11.767 6.129 7.586", "Si 5.034 2.208 7.587", "W 2.761 3.518 7.590", "Si 2.795 0.909 7.596", "Si 9.540 4.830 7.615", "W 6.112 5.513 9.634", "W 8.430 1.529 9.801", "Si 10.642 8.079 9.812", "Si 3.893 6.822 9.813", "Si 3.911 4.184 9.826", "Si 8.370 6.805 9.839", "Si 6.179 2.856 9.839", "W 3.951 1.527 9.845", "Si 6.113 8.052 9.850", "Si 8.293 4.269 9.861", "W 10.632 5.501 9.886", "Si 1.703 2.763 9.950", "Si 5.329 4.945 11.779", "W 9.357 3.520 11.988", "W 3.038 3.613 12.113", "Si 8.187 1.173 12.159", "Si 10.451 6.120 12.252", "Si 4.348 0.887 12.260", "N 10.274 7.790 12.977", "N 9.132 5.255 13.177", "N 7.650 2.547 13.193", "N 11.863 5.399 13.223", "N 4.486 2.442 13.240", "N 7.577 7.933 13.291", "N 4.378 7.960 13.298", "N 1.550 2.587 13.312", "N 5.989 5.236 13.319", "Ti 7.547 4.325 14.231", "Ti 6.029 7.075 14.252", "Ti 4.445 4.333 14.370", "Ti 6.027 1.802 14.445", "Ti 12.063 6.963 14.451", "Ti 2.946 1.784 14.454", "Ti 8.941 6.954 14.486", "Ti 10.554 4.348 14.513", "Ti 9.128 1.791 14.539", "N 7.471 6.105 15.571", "N 6.021 3.499 15.573", "N 4.476 6.131 15.581", "N 7.518 0.885 15.622", "N 8.993 3.537 15.643", "N 4.537 0.873 15.645", "N 1.541 0.841 15.659", "N 10.508 6.137 15.666", "N 3.039 3.511 15.678", "Ti 6.017 5.246 16.762", "Ti 8.977 5.244 16.818", "Ti 7.517 2.625 16.839", "Ti 7.485 7.873 16.854", "Ti 4.453 7.882 16.862", "Ti 4.506 2.617 16.866", "Ti 2.966 5.249 16.869", "Ti 10.519 7.862 16.878", "Ti 1.537 2.623 16.878", "N 5.988 6.968 18.034", "N 7.482 4.380 18.049", "N 8.986 6.981 18.056", "N 4.509 4.371 18.058", "N 9.027 1.763 18.064", "N 10.515 4.377 18.068", "N 6.025 1.766 18.069", "N 12.007 6.986 18.099", "N 3.023 1.757 18.107", "Ti 9.008 3.496 19.255", "Ti 4.458 6.132 19.273", "Ti 7.488 6.100 19.286", "Ti 7.527 0.857 19.289", "Ti 10.525 6.139 19.298", "Ti 6.018 3.502 19.304", "Ti 1.488 0.871 19.346", "Ti 4.536 0.872 19.383", "Ti 3.003 3.520 19.427", "N 1.380 2.684 20.333", "N 7.472 7.735 20.333", "N 3.004 5.223 20.354", "N 4.514 7.879 20.362", "N 10.480 7.886 20.368", "N 4.603 2.680 20.390", "N 8.992 5.240 20.440", "N 6.009 5.255 20.503", "N 7.530 2.649 20.507", "W 7.517 4.397 21.996", "Si 9.947 2.996 22.067", "Si 7.502 7.181 22.072", "Si 9.708 5.662 22.109", "Si 5.136 3.008 22.128", "Si 5.261 5.669 22.156", "Si 7.518 1.800 22.158", "W 5.163 8.274 22.364", "W 9.798 8.267 22.392", "W 2.986 4.462 22.406", "Si 12.005 7.001 22.517", "Si 2.984 1.752 22.559"]}, "notes_on_the_results": {"doubts": ["The searches didn't all end on one form, so a lower one may have been missed.", "For the cell that is parted in the wire our DFT code warned of lost_moment (in PBEsol)."]}, "run_times": ["search for the interface's forms with the learned potentials PET-MAD-XS and PET-MAD, 3 runs (111 atoms): 532 to 941 s each on 16 vCPUs (AMD EPYC).", "r²SCAN relaxation of a bulk crystal, in our DFT code, 2 runs (6 to 8 atoms): 11 to 16 s each on 8 vCPUs (AMD EPYC).", "r²SCAN relaxation, in our DFT code, 6 runs (102 to 117 atoms): 91 to 163 s each on 16 vCPUs (AMD EPYC).", "r²SCAN relaxation, in our DFT code, 11 runs (105 to 141 atoms): 9 to 27 s each on one H200.", "anneals by molecular dynamics, and relaxations with a learned potential, and not DFT, 2 runs (105 to 117 atoms): 321 to 388 s each on one shared H100.", "r²SCAN single point, in our DFT code, 7 runs (105 to 141 atoms): 10 to 61 s each on one H200.", "search for the second interface's translation with the learned potential PET-MAD (141 atoms): 118 s on 8 vCPUs (AMD EPYC).", "r²SCAN relaxation, in our DFT code (141 atoms): 12 s on one H100.", "r²SCAN+rVV10 relaxation of a bulk crystal, in our DFT code (6 atoms): 18 s on 8 vCPUs (AMD EPYC).", "r²SCAN+rVV10 single point, in our DFT code, 3 runs (135 to 141 atoms): 38 to 55 s each on one H200.", "PBEsol relaxation of a bulk crystal, in our DFT code (6 atoms): 22 s on 8 vCPUs (AMD EPYC).", "PBEsol single point, in our DFT code, 4 runs (135 to 141 atoms): 26 to 38 s each on one H200.", "RPBE relaxation of a bulk crystal, in our DFT code (6 atoms): 16 s on 8 vCPUs (AMD EPYC).", "RPBE single point, in our DFT code, 4 runs (135 to 141 atoms): 23 to 39 s each on one H200.", "r²SCAN+rVV10 single point, in our DFT code (141 atoms): 33 s on one H100."]}